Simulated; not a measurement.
{"formula": "Hf2IrGa3", "space_group": "Cm", "property": "orbital make-up of the electronic states", "method": {"name": "r²SCAN, with Löwdin's projections of the states", "program": "our DFT code", "known_error": "In our tests on 61 crystals, our DFT code and VASP agreed within 0.05 eV on a centre and 1 point on a share nine times in ten, but another choice of orbitals often changes a share by 10 to 60% of itself, and typically moves a centre by 0.1 eV, or by 0.3 for an early metal's d and 0.7 for a metal's p."}, "notes": ["Our DFT code projects the states on free atoms' orbitals, made orthogonal by Löwdin's method, and our own script averages over energy, so counts and shares are approximate.", "A shell's centre is the mean energy of the middle 80% of its filled states, over all its element's atoms, and its marks are the means around their 10% and 90% points. Its count includes its share of the bonds, so a formally empty shell has one too.", "Energies are from the Fermi level, and states are counted down to −12 eV, or −17 for Hf 5d, Ga 4s and Ga 4p. A shell may have gaps between its marks, so its centre is a mean and needn't be a level. Weight in a distant band can pull a mark far out, and the centre too.", "Densities of states are of both spins, and are converged to about 5%, except beside narrow peaks and in dips. Those at the Fermi level are averaged over about 0.1 eV, so beside a steep edge they take in its tail.", "The rest of the states lies in shells that aren't named, such as most elements' outer s, or in no orbital, as between the atoms. Most metals' empty p shells aren't projected on, so their neighbours' counts and shares take in part of that weight.", "These states are calculated without spin–orbit coupling, which would split Hf 5d and Ir 5d."], "caution": "The crystal's structure or ground state is in some doubt; see the notes after the results.", "values": {"filled_shells": {"Hf 5d": {"electrons_per_atom": 3.0, "centre_eV": -2.65, "lower_mark_eV": -6.8, "upper_mark_eV": -0.4}, "Ir 5d": {"electrons_per_atom": 8.0, "centre_eV": -3.17, "lower_mark_eV": -4.9, "upper_mark_eV": -1.3}, "Ga 4s": {"electrons_per_atom": 1.0, "centre_eV": -7.47, "lower_mark_eV": -10.2, "upper_mark_eV": -2.7}, "Ga 4p": {"electrons_per_atom": 2.3, "centre_eV": -3.79, "lower_mark_eV": -8.2, "upper_mark_eV": -0.9}}, "states_at_the_fermi_level_per_eV_per_atom": 0.45, "mean_states_per_eV_per_atom_in_ranges_from_the_fermi_level": {"−1.5 to 0 eV": 0.52, "−0.3 to 0 eV": 0.44, "0 to 0.3 eV": 0.49, "0 to 1.5 eV": 0.44}, "shares_at_the_fermi_level_percent": {"Hf 5d": 54, "Ir 5d": 19, "Ga 4p": 18, "Ga 4s": 3, "the rest": 6}, "states_at_the_fermi_level_per_eV_per_atom_of_its_element": {"Hf 5d": 0.73, "Ir 5d": 0.5, "Ga 4s": 0.027, "Ga 4p": 0.17}}, "structure": {"cell": {"a": 9.759, "b": 4.294, "c": 6.395, "beta": 130.58}, "sites": [["Hf", "2a", 0, 0, 0], ["Hf", "2a", 0.0766, 0, 0.5816], ["Ir", "2a", 0.3668, 0, 0.5891], ["Ga", "2a", 0.3699, 0, 0.1862], ["Ga", "2a", 0.6963, 0, 0.9684], ["Ga", "2a", 0.7007, 0, 0.4112]], "relaxed_in": "r²SCAN", "starting_structure": "a guess, made by putting other elements into a known structure and scaling its cell"}, "ground_state": {"method": "r²SCAN", "program": "our DFT code", "energy_above_hull_meV_per_atom": 84, "magnetic_order": "none"}, "notes_on_the_results": {"notes": ["Within 1.5 eV of the Fermi level the density of states, per eV and atom and averaged over about 0.1 eV, is highest (0.68) at +1.10 eV. Within 1.5 eV of the Fermi level it is lowest (0.24) at +0.80 eV.", "The remaining notes are on the crystal's structure and ground state.", "The crystal lies 84 meV per atom above another structure of this formula, one from our own calculations in space group P-6."]}, "run_times": {"this_property": ["Our DFT code, r²SCAN single point with density of states (6 atoms, 10×10×10 k-mesh, 18×18×18 k-mesh for the density of states): 1.7 min on 16 vCPUs (AMD EPYC)."]}}